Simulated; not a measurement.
{"material": "R-3m KNdS₂(10-14) on I-42d ZnSnAs₂(110)", "family": "junctions of semiconductors and insulators", "design": {"substrate": "ZnSnAs2", "film": "KNdS2", "fit": 1}, "method": "One abrupt interface between two stoichiometric slabs in vacuum, at 0 K, with the film strained to the substrate. Indices are on the axes of each space group's standard setting. Each crystal was relaxed beforehand in r²SCAN+rVV10 in VASP. The learned potential PET-MAD ranked its faces and endings, and with D3 chose the arrangement, and but for magnetic metals and some other magnets set the film's thinning and inner displacements and each slab's far face, which DFT holds as they are. r²SCAN+rVV10 in our DFT code (PAW, 480 eV, dipole correction) relaxed up to 6 Å on each side of the interface, and the same atoms of each slab alone, for up to three pairs of endings. The values are those of the pair with the highest work of separation less the cost of its two cuts, which is the potential's less what the bare slabs gain in DFT. Band edges are those of the unstrained bulk crystals in HSE06, plus any spin–orbit shift from r²SCAN in VASP, lined up by the atoms' potentials in each slab's middle, and followed to the interface along any field there.", "check_against_measurements": {"summary": "The valence offsets were compared with published measurements on 103 pairs, whatever face was measured, and the conduction offsets on 40, many of them derived from measured gaps. They were 0.91 and 0.93 eV off (root mean square). Half of the valence offsets were within 0.38 eV, but 19 missed by over 1 eV, and the worst by 3.9 eV. Sorted afterwards, those with a face that is said to be made neutral by a partly filled plane, or with a warning of a field, did no better than predicting no change, and those with a gap of over 6 eV were about 1.2 eV off. The work and the dipole are unchecked. About a fifth of the library was added after this comparison: most of its magnets, ordered alloys and semimetals, every crystal of over 24 atoms, and those with Pr, Nd or a noble gas.", "properties": {"valence offset": {"bar": "missed, with a mean error in a change of 0.92 eV, against a bar of 0.35 and 1.76 for predicting no change", "least_change_taken_as_resolved": "0.95 eV"}, "conduction offset": {"bar": "missed, with a mean error in a change of 0.70 eV, against a bar of 0.35 and 1.42 for predicting no change", "least_change_taken_as_resolved": "0.95 eV"}}}, "known_limit": "Our DFT code often warns that a k-mesh, which is shifted off Γ, lacks the crystal's symmetry. For 107 bulk crystals with that warning, the HSE06 gaps were within 0.1 eV of VASP's. Its effect on the slabs is untested.", "warnings": ["The 4f electrons of Nd are held in the core, as for a trivalent atom, by pslibrary's PAW files with an added f projector that was set by agreement with VASP.", "In real KNdS₂, 4f levels can lie inside this gap, which may then be narrower, and neither code has them.", "Nothing tests how far the two crystals would react in time, or whether this interface could be grown. Other faces, endings or oxygen contents can give very different values."], "substrate": {"formula": "ZnSnAs2", "space_group": "I-42d", "lattice_lengths_A": [5.851, 5.851, 11.709], "face": "(110)", "cells_in_the_ending": 1, "outer_planes_before_relaxing": "ZnSnAs₂, ZnSnAs₂ at 2.2 Å", "on_the_relaxed_bare_face": "each element's outermost atom lies at a depth of 0.0 Å for As, 0.7 Å for Sn and 0.8 Å for Zn", "hse06_gap_eV": 0.64, "r2scan_rvv10_gap_without_spin_orbit_coupling_eV": 0.35, "spin_orbit_coupling_included": true, "bare_ionisation_energy_eV": 5.12, "bare_electron_affinity_eV": 4.48}, "film": {"formula": "KNdS2", "space_group": "R-3m", "lattice_lengths_A": [4.172, 4.172, 21.868], "face": "(10-14)", "cells_in_the_ending": 1, "outer_planes_before_relaxing": "KNdS, S at 0.3 Å", "on_the_relaxed_bare_face": "each element's outermost atom lies at a depth of 0.0 Å for S, 0.0 Å for K and 0.3 Å for Nd", "note": "The lattice lengths are the unstrained crystal's, and the bare levels the strained film's.", "hse06_gap_eV": 3.07, "r2scan_rvv10_gap_without_spin_orbit_coupling_eV": 2.53, "spin_orbit_coupling_included": true, "bare_ionisation_energy_eV": 5.4, "bare_electron_affinity_eV": 2.33}, "fit": "4 cells of KNdS₂(10-14) on 3 of ZnSnAs₂(110), with [1-210] along [1-10], in 145.3 Å² and 228 atoms; the film is strained by +0.5% and −0.8% in the plane and +0.4% along its normal", "values": {"valence_offset_eV": -1.21, "conduction_offset_eV": 1.22, "work_of_separation_J_per_m2": 0.52, "shortest_distance_across_A": 2.44, "interface_dipole_eV": -0.93, "alignment": "straddling (type I), with the lower conduction edge in ZnSnAs₂ and the higher valence edge in ZnSnAs₂"}, "standard_errors": {}, "definitions": {"valence_offset_eV": "The film's valence edge less the substrate's.", "conduction_offset_eV": "The film's conduction edge less the substrate's.", "work_of_separation_J_per_m2": "The energy to part the interface into two relaxed slabs, with the film still strained.", "shortest_distance_across_A": "The shortest distance between an atom of the substrate and one of the film.", "interface_dipole_eV": "How far joining raises the film's levels against the substrate's, from where a common vacuum level puts them."}, "search": ["the learned potential PET-MAD, with D3's dispersion, relaxed 32 placings, and has a work of separation of 0.53 J/m² for this one", "ZnSnAs₂ ends, before relaxing and in one cell of its face, in ZnSnAs₂, ZnSnAs₂ at 2.2 Å", "KNdS₂ ends, before relaxing and in one cell of its face, in KNdS, S at 0.3 Å", "the potential has no spin, and was given La in place of Nd"], "other_endings": [], "bonding": "shortest distance across 2.44 Å (S–Zn, the film's atom first); contacts within 1.17 times their covalent radii and 0.7 Å of both atoms' shortest: S–Zn 0.7 per nm² at 2.44 Å, S–Sn 0.7 per nm² at 2.54 Å, K–As 1.4 per nm² at 3.09–3.10 Å, Nd–As 2.8 per nm² at 3.11–3.26 Å", "structure": {"cell_A": [[4.775, 6.757, 0.0], [-16.731, 6.757, 0.0], [0.0, 0.0, 53.76]], "symbols": "As Zn Sn As As Zn Sn As As Zn Sn As As Zn Sn As As Zn Sn As As Zn Sn As As Zn Sn As As Zn Sn As As Zn Sn As As Zn Sn As As Zn Sn As As Zn Sn As As Zn Sn As As Zn Sn As As Zn Sn As As Zn Sn As As Zn Sn As As Zn Sn As As Zn Sn As As Zn Sn As As Zn Sn As As Zn Sn As As Zn Sn As As Zn Sn As As Zn Sn As As Zn Sn As As Zn Sn As As Zn Sn As As Zn Sn As As Zn Sn As As Zn Sn As As Zn Sn As As Zn Sn As S K Nd S S K Nd S S K Nd S S K Nd S S K Nd S S K Nd S S K Nd S S K Nd S S K Nd S S K Nd S S K Nd S S K Nd S S K Nd S S K Nd S S K Nd S S K Nd S S K Nd S S K Nd S S K Nd S S K Nd S S K Nd S S K Nd S S K Nd S S K Nd S", "substrate_atoms": 132, "positions_from_the_learned_potential_A": [[-9.48, 4.08, 7.22], [-6.89, 9.85, 7.88], [-9.19, 6.59, 7.85], [-6.96, 7.55, 7.17], [-8.32, 11.08, 9.4], [-6.06, 6.8, 9.35], [-3.58, 10.11, 9.47], [-3.69, 7.49, 9.61], [-7.22, 7.52, 11.44], [-9.55, 6.75, 11.58], [-7.17, 10.14, 11.56], [-9.49, 4.29, 11.66], [-3.53, 7.68, 13.52], [-10.76, 10.14, 13.62], [-5.98, 6.76, 13.62], [-8.43, 10.9, 13.72], [-9.62, 4.14, 15.59], [-7.17, 10.14, 15.69], [-9.56, 6.76, 15.69], [-7.12, 7.68, 15.79], [-8.31, 11.06, 17.66], [-5.98, 6.76, 17.76], [-10.76, 10.14, 17.76], [-3.65, 7.52, 17.85], [-7.23, 7.52, 19.73], [-9.56, 6.76, 19.83], [-7.17, 10.14, 19.83], [-9.5, 4.3, 19.92], [-3.53, 7.68, 21.8], [-3.59, 10.14, 21.89], [-5.98, 6.76, 21.89], [-8.43, 10.9, 21.99], [-9.6, 4.13, 23.86], [-7.16, 10.13, 23.95], [-9.55, 6.74, 23.97], [-7.09, 7.67, 24.08], [-8.2, 11.04, 25.94], [-13.15, 6.71, 26.09], [-10.63, 10.12, 26.0], [-3.64, 7.49, 26.24], [-6.99, 7.56, 28.18], [-9.08, 6.57, 27.68], [-7.22, 10.18, 28.28], [-9.43, 4.23, 28.23], [-11.87, 10.83, 7.22], [-14.06, 9.85, 7.88], [-11.58, 13.34, 7.85], [-14.13, 7.55, 7.17], [1.25, 4.32, 9.4], [-13.23, 6.8, 9.35], [-10.75, 10.11, 9.47], [-10.86, 7.49, 9.61], [-14.39, 7.52, 11.44], [-11.95, 13.5, 11.58], [-14.34, 10.14, 11.56], [-11.88, 11.05, 11.66], [-10.7, 7.68, 13.52], [-1.2, 3.38, 13.62], [-13.15, 6.76, 13.62], [1.14, 4.14, 13.72], [-12.01, 10.9, 15.59], [2.39, 3.38, 15.69], [-0.0, 0.0, 15.69], [-14.29, 7.68, 15.79], [1.25, 4.3, 17.66], [-13.15, 6.76, 17.76], [-1.2, 3.38, 17.76], [-10.81, 7.52, 17.85], [-14.4, 7.52, 19.73], [-0.0, 0.0, 19.83], [2.39, 3.38, 19.83], [-11.9, 11.06, 19.92], [-10.7, 7.68, 21.8], [-10.76, 10.14, 21.89], [-13.15, 6.76, 21.89], [1.14, 4.14, 21.99], [-11.98, 10.89, 23.86], [-14.31, 10.12, 23.92], [-16.71, 6.75, 23.94], [-14.26, 7.67, 24.08], [1.18, 4.37, 25.78], [1.08, 6.83, 26.01], [-1.25, 3.41, 25.94], [-10.79, 7.51, 26.17], [-14.32, 7.47, 28.16], [-16.5, 6.67, 27.53], [-14.17, 9.94, 27.58], [-11.89, 11.05, 28.14], [-2.31, 4.08, 7.22], [-4.5, 3.09, 7.88], [-2.02, 6.59, 7.85], [0.21, 7.55, 7.17], [-5.92, 4.32, 9.4], [1.11, 6.8, 9.35], [-1.18, 3.35, 9.47], [-1.3, 0.74, 9.61], [-0.05, 7.52, 11.44], [-2.39, 6.75, 11.58], [-4.77, 3.39, 11.56], [-2.32, 4.29, 11.66], [-1.14, 0.92, 13.52], [-8.37, 3.38, 13.62], [1.19, 6.76, 13.62], [-6.03, 4.14, 13.72], [-2.45, 4.14, 15.59], [-4.78, 3.38, 15.69], [-2.39, 6.76, 15.69], [0.05, 7.68, 15.79], [-5.92, 4.3, 17.66], [1.19, 6.76, 17.76], [-8.37, 3.38, 17.76], [-1.25, 0.77, 17.85], [-0.06, 7.52, 19.73], [-2.39, 6.76, 19.83], [-4.78, 3.38, 19.83], [-2.34, 4.3, 19.92], [-1.14, 0.92, 21.8], [-1.2, 3.38, 21.89], [1.19, 6.76, 21.89], [-6.03, 4.14, 21.99], [-2.49, 4.18, 23.79], [-4.82, 3.42, 24.01], [-2.43, 6.79, 24.02], [0.02, 7.72, 24.02], [-5.91, 4.31, 26.02], [-5.99, 6.77, 26.13], [-3.58, 10.1, 26.06], [-1.35, 0.8, 26.0], [0.11, 7.36, 28.09], [-2.23, 6.72, 28.18], [-4.59, 3.15, 28.02], [-2.22, 4.23, 28.14], [1.26, 6.75, 46.59], [-11.47, 8.14, 46.53], [1.58, 3.98, 46.34], [-12.29, 11.26, 46.31], [1.72, 3.88, 43.53], [0.96, 6.95, 43.41], [-12.16, 11.16, 43.43], [-11.74, 8.33, 43.26], [-12.1, 11.16, 40.51], [1.47, 4.04, 40.33], [-11.67, 8.27, 40.33], [0.71, 7.07, 40.16], [-11.66, 8.31, 37.48], [-12.43, 11.34, 37.31], [0.72, 7.11, 37.31], [1.15, 4.23, 37.13], [0.74, 7.08, 34.39], [-11.93, 8.44, 34.29], [1.22, 4.21, 34.19], [-12.71, 11.52, 34.16], [1.34, 4.14, 31.34], [0.55, 7.23, 31.17], [-12.51, 11.38, 31.25], [-12.2, 8.64, 31.27], [-8.3, 8.43, 46.59], [-4.29, 3.08, 46.53], [-7.97, 5.67, 46.34], [-5.12, 6.19, 46.31], [-7.84, 5.57, 43.53], [-8.6, 8.64, 43.41], [-4.99, 6.09, 43.43], [-4.57, 3.26, 43.26], [-4.93, 6.09, 40.51], [-8.09, 5.73, 40.33], [-4.5, 3.2, 40.33], [-8.85, 8.76, 40.16], [-4.49, 3.24, 37.48], [-5.26, 6.27, 37.31], [-8.84, 8.8, 37.31], [-8.41, 5.91, 37.13], [-8.77, 8.74, 34.44], [-4.77, 3.39, 34.13], [-8.34, 5.9, 34.21], [-5.52, 6.44, 33.89], [-8.39, 5.91, 31.41], [-9.14, 8.99, 31.06], [-5.67, 6.58, 30.88], [-5.22, 3.72, 30.45], [-1.13, 3.37, 46.59], [-9.08, 11.52, 46.53], [-0.8, 0.6, 46.34], [-14.68, 7.88, 46.31], [-0.66, 0.51, 43.53], [-1.43, 3.57, 43.41], [-14.55, 7.78, 43.43], [-9.35, 11.71, 43.26], [-14.49, 7.78, 40.51], [-0.92, 0.67, 40.33], [-9.28, 11.65, 40.33], [-1.68, 3.69, 40.16], [-9.28, 11.69, 37.48], [-14.82, 7.96, 37.31], [-1.67, 3.73, 37.31], [-1.24, 0.85, 37.13], [-1.64, 3.71, 34.4], [-9.55, 11.83, 34.29], [-1.16, 0.83, 34.19], [-15.1, 8.15, 34.16], [-1.05, 0.75, 31.37], [-1.82, 3.85, 31.2], [-14.9, 8.01, 31.23], [-9.82, 12.01, 31.27], [-10.69, 5.06, 46.59], [-1.91, 6.45, 46.53], [-5.59, 9.05, 46.34], [-2.73, 9.57, 46.31], [-5.45, 8.95, 43.53], [-10.99, 5.26, 43.41], [-2.6, 9.47, 43.43], [-2.18, 6.64, 43.26], [-2.55, 9.47, 40.51], [-5.7, 9.11, 40.33], [-2.11, 6.58, 40.33], [-11.24, 5.38, 40.16], [-2.1, 6.62, 37.48], [-2.87, 9.65, 37.31], [-11.23, 5.42, 37.31], [-6.02, 9.29, 37.13], [-11.16, 5.36, 34.44], [-2.39, 6.77, 34.04], [-5.95, 9.27, 34.22], [-3.11, 9.81, 33.9], [-5.98, 9.33, 31.42], [-11.52, 5.64, 31.08], [-3.27, 9.89, 30.94], [-2.87, 7.09, 30.52]], "relaxed_positions_A": [[-9.48, 4.08, 7.22], [-6.89, 9.85, 7.88], [-9.19, 6.59, 7.85], [-6.96, 7.55, 7.17], [-8.32, 11.08, 9.4], [-6.06, 6.8, 9.35], [-3.58, 10.11, 9.47], [-3.69, 7.49, 9.61], [-7.22, 7.52, 11.44], [-9.55, 6.75, 11.58], [-7.17, 10.14, 11.56], [-9.49, 4.29, 11.66], [-3.53, 7.68, 13.52], [-10.76, 10.14, 13.62], [-5.98, 6.76, 13.62], [-8.43, 10.9, 13.72], [-9.62, 4.14, 15.59], [-7.17, 10.14, 15.69], [-9.56, 6.76, 15.69], [-7.12, 7.68, 15.79], [-8.31, 11.06, 17.66], [-5.98, 6.76, 17.76], [-10.76, 10.14, 17.76], [-3.65, 7.52, 17.85], [-7.23, 7.52, 19.73], [-9.56, 6.76, 19.83], [-7.17, 10.14, 19.83], [-9.5, 4.3, 19.92], [-3.53, 7.68, 21.8], [-3.59, 10.14, 21.89], [-5.98, 6.76, 21.89], [-8.43, 10.9, 21.99], [-9.6, 4.13, 23.89], [-7.16, 10.14, 23.94], [-9.56, 6.75, 23.95], [-7.11, 7.68, 24.08], [-8.29, 11.1, 25.97], [-13.23, 6.82, 26.15], [-10.73, 10.12, 26.06], [-3.61, 7.48, 26.24], [-7.06, 7.37, 28.27], [-9.21, 6.55, 27.6], [-6.86, 9.83, 27.73], [-9.36, 4.2, 28.27], [-11.87, 10.83, 7.22], [-14.06, 9.85, 7.88], [-11.58, 13.34, 7.85], [-14.13, 7.55, 7.17], [1.25, 4.32, 9.4], [-13.23, 6.8, 9.35], [-10.75, 10.11, 9.47], [-10.86, 7.49, 9.61], [-14.39, 7.52, 11.44], [-11.95, 13.5, 11.58], [-14.34, 10.14, 11.56], [-11.88, 11.05, 11.66], [-10.7, 7.68, 13.52], [-1.2, 3.38, 13.62], [-13.15, 6.76, 13.62], [1.14, 4.14, 13.72], [-12.01, 10.9, 15.59], [2.39, 3.38, 15.69], [0.0, 0.0, 15.69], [-14.29, 7.68, 15.79], [1.25, 4.3, 17.66], [-13.15, 6.76, 17.76], [-1.2, 3.38, 17.76], [-10.81, 7.52, 17.85], [-14.4, 7.52, 19.73], [0.0, 0.0, 19.83], [2.39, 3.38, 19.83], [-11.9, 11.06, 19.92], [-10.7, 7.68, 21.8], [-10.76, 10.14, 21.89], [-13.15, 6.76, 21.89], [1.14, 4.14, 21.99], [-11.98, 10.88, 23.88], [-14.31, 10.11, 23.94], [-16.74, 6.75, 23.95], [-14.28, 7.66, 24.08], [1.17, 4.39, 25.8], [1.05, 6.84, 26.0], [-1.24, 3.4, 25.95], [-10.85, 7.5, 26.14], [-14.35, 7.5, 28.24], [-16.51, 6.69, 27.6], [-14.25, 9.99, 27.67], [-11.93, 11.07, 28.2], [-2.31, 4.08, 7.22], [-4.5, 3.09, 7.88], [-2.02, 6.59, 7.85], [0.21, 7.55, 7.17], [-5.92, 4.32, 9.4], [1.11, 6.8, 9.35], [-1.18, 3.35, 9.47], [-1.3, 0.74, 9.61], [-0.05, 7.52, 11.44], [-2.39, 6.75, 11.58], [-4.77, 3.39, 11.56], [-2.32, 4.29, 11.66], [-1.14, 0.92, 13.52], [-8.37, 3.38, 13.62], [1.19, 6.76, 13.62], [-6.03, 4.14, 13.72], [-2.45, 4.14, 15.59], [-4.78, 3.38, 15.69], [-2.39, 6.76, 15.69], [0.05, 7.68, 15.79], [-5.92, 4.3, 17.66], [1.19, 6.76, 17.76], [-8.37, 3.38, 17.76], [-1.25, 0.77, 17.85], [-0.06, 7.52, 19.73], [-2.39, 6.76, 19.83], [-4.78, 3.38, 19.83], [-2.34, 4.3, 19.92], [-1.14, 0.92, 21.8], [-1.2, 3.38, 21.89], [1.19, 6.76, 21.89], [-6.03, 4.14, 21.99], [-2.49, 4.16, 23.8], [-4.82, 3.44, 24.01], [-2.42, 6.76, 24.0], [0.0, 7.73, 24.0], [-5.86, 4.33, 26.07], [-5.96, 6.79, 26.08], [-3.5, 10.08, 26.01], [-1.36, 0.79, 26.03], [0.14, 7.35, 28.12], [-2.2, 6.74, 28.23], [-4.57, 3.14, 28.08], [-2.22, 4.26, 28.14], [1.4, 6.66, 46.47], [-11.33, 8.05, 46.4], [1.72, 3.89, 46.22], [-12.15, 11.17, 46.18], [1.86, 3.79, 43.4], [1.1, 6.86, 43.28], [-12.02, 11.07, 43.3], [-11.6, 8.24, 43.13], [-11.96, 11.07, 40.38], [1.61, 3.96, 40.2], [-11.53, 8.18, 40.2], [0.85, 6.98, 40.03], [-11.52, 8.22, 37.35], [-12.29, 11.25, 37.18], [0.86, 7.02, 37.18], [1.29, 4.14, 37.0], [0.85, 7.0, 34.32], [-11.86, 8.39, 34.26], [1.29, 4.16, 34.13], [-12.67, 11.49, 34.09], [1.43, 4.07, 31.24], [0.63, 7.16, 31.17], [-12.46, 11.35, 31.3], [-12.18, 8.62, 31.27], [-8.16, 8.35, 46.47], [-4.15, 2.99, 46.4], [-7.83, 5.58, 46.22], [-4.98, 6.1, 46.18], [-7.69, 5.48, 43.4], [-8.46, 8.55, 43.28], [-4.85, 6.0, 43.3], [-4.42, 3.17, 43.13], [-4.79, 6.0, 40.38], [-7.95, 5.65, 40.2], [-4.36, 3.11, 40.2], [-8.71, 8.67, 40.03], [-4.35, 3.15, 37.35], [-5.12, 6.18, 37.18], [-8.7, 8.71, 37.18], [-8.27, 5.83, 37.0], [-8.67, 8.67, 34.35], [-4.7, 3.34, 34.12], [-8.29, 5.87, 34.15], [-5.48, 6.42, 33.84], [-8.34, 5.89, 31.35], [-9.12, 8.95, 31.04], [-5.62, 6.56, 31.02], [-5.27, 3.75, 30.45], [-0.99, 3.28, 46.47], [-8.94, 11.43, 46.4], [-0.66, 0.52, 46.22], [-14.54, 7.79, 46.18], [-0.52, 0.42, 43.4], [-1.29, 3.48, 43.28], [-14.41, 7.69, 43.3], [-9.21, 11.62, 43.13], [-14.35, 7.69, 40.38], [-0.78, 0.58, 40.2], [-9.14, 11.56, 40.2], [-1.54, 3.6, 40.03], [-9.14, 11.6, 37.35], [-14.68, 7.87, 37.18], [-1.53, 3.64, 37.18], [-1.1, 0.76, 37.0], [-1.53, 3.63, 34.31], [-9.46, 11.77, 34.23], [-1.09, 0.78, 34.13], [-15.06, 8.12, 34.09], [-0.97, 0.69, 31.32], [-1.73, 3.77, 31.17], [-14.86, 7.97, 31.28], [-9.77, 11.98, 31.2], [-10.55, 4.97, 46.47], [-1.77, 6.36, 46.4], [-5.45, 8.96, 46.22], [-2.59, 9.48, 46.18], [-5.31, 8.86, 43.4], [-10.85, 5.17, 43.28], [-2.46, 9.38, 43.3], [-2.04, 6.55, 43.13], [-2.4, 9.38, 40.38], [-5.56, 9.02, 40.2], [-1.97, 6.49, 40.2], [-11.1, 5.29, 40.03], [-1.96, 6.53, 37.35], [-2.73, 9.56, 37.18], [-11.09, 5.33, 37.18], [-5.88, 9.2, 37.0], [-11.06, 5.29, 34.35], [-2.31, 6.71, 34.07], [-5.91, 9.25, 34.16], [-3.08, 9.79, 33.85], [-5.98, 9.32, 31.35], [-11.48, 5.63, 31.04], [-3.26, 9.87, 31.05], [-2.89, 7.11, 30.53]], "largest_force_eV_per_A": 0.041}, "notes_on_the_results": {"warnings": ["In the slab of KNdS₂, the elements' potentials have shifted from the bulk's by amounts that differ by 0.28 eV, and their mean places its edges."]}, "run_times": ["structure search with the learned potential PET-MAD and D3 (228 atoms): 616 s on 16 vCPUs (AMD EPYC).", "r²SCAN+rVV10 potentials and edges of a bulk crystal in our DFT code, 2 runs (4 to 8 atoms): 6 to 8 s each on 16 vCPUs (AMD EPYC, Intel Xeon).", "HSE06 band edges of a bulk crystal in our DFT code (8 atoms): 9 s on 16 vCPUs (AMD EPYC).", "HSE06 band edges of a bulk crystal in our DFT code (4 atoms): 13 s on 16 vCPUs (AMD EPYC).", "r²SCAN+rVV10 relaxation of a slab in our DFT code, 4 runs (96 to 228 atoms): 154 to 3,763 s each on 16 vCPUs (AMD EPYC, Intel Xeon).", "r²SCAN+rVV10 single point of a slab in our DFT code (228 atoms): 346 s on 60 vCPUs (Intel Xeon).", "r²SCAN+rVV10 single point of a slab in our DFT code, 2 runs (96 to 132 atoms): 175 to 304 s each on 16 vCPUs (AMD EPYC, Intel Xeon)."]}